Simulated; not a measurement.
{"material": "Cm ScAl₃N₄(010) [wurtzite (11-20)] on P3₁21 GeO₂(10-10)", "family": "junctions of semiconductors and insulators", "design": {"substrate": "GeO2 P3_121", "film": "ScAl3N4", "fit": 1}, "method": "One abrupt interface between two stoichiometric slabs in vacuum, at 0 K, with the film strained to the substrate. Indices are on the axes of each space group's standard setting. Each crystal was relaxed beforehand in r²SCAN+rVV10 in VASP. The learned potential PET-MAD ranked its faces and endings, and with D3 chose the arrangement, and but for magnetic metals and some other magnets set the film's thinning and inner displacements and each slab's far face, which DFT holds as they are. r²SCAN+rVV10 in our DFT code (PAW, 480 eV, dipole correction) relaxed up to 6 Å on each side of the interface, and the same atoms of each slab alone, for up to three pairs of endings. The values are those of the pair with the highest work of separation less the cost of its two cuts, which is the potential's less what the bare slabs gain in DFT. That pair's bare substrate is then looked up in a table, made once beforehand, of the slabs that this library's calculations relaxed for the same cut of that face. The lowest in the same cell and on the same k-mesh is taken, unless one on another mesh, or in a smaller cell that tiles this one, is clearly lower. Any with more paired anions is passed over. The table's slab is run as it stands, in this cell and on this k-mesh, and here it's 0.32 J/m² lower than the search's own. So the work of separation, the substrate's bare levels and the dipole are that slab's. The bare film is the search's own, and may not be its lowest. The field that carries the joined cell's band edges to the interface is still fitted with the search's own slab. Band edges are those of the unstrained bulk crystals in HSE06, plus any spin–orbit shift, lined up by the atoms' potentials in each slab's middle, and followed to the interface along any field there. The spin–orbit shifts of GeO₂ are from r²SCAN in VASP.", "check_against_measurements": {"summary": "The valence offsets were compared with published measurements on 103 pairs, whatever face was measured, and the conduction offsets on 40, many of them derived from measured gaps. They were 0.91 and 0.93 eV off (root mean square). Half of the valence offsets were within 0.38 eV, but 19 missed by over 1 eV, and the worst by 3.9 eV. Sorted afterwards, those with a face that is said to be made neutral by a partly filled plane, or with a warning of a field, did no better than predicting no change, and those with a gap of over 6 eV were about 1.2 eV off. The work and the dipole are unchecked. About a fifth of the library was added after this comparison: most of its magnets, ordered alloys and semimetals, every crystal of over 24 atoms, and those with Pr, Nd or a noble gas.", "properties": {"valence offset": {"bar": "missed, with a mean error in a change of 0.92 eV, against a bar of 0.35 and 1.76 for predicting no change", "least_change_taken_as_resolved": "0.95 eV"}, "conduction offset": {"bar": "missed, with a mean error in a change of 0.70 eV, against a bar of 0.35 and 1.42 for predicting no change", "least_change_taken_as_resolved": "0.95 eV"}}}, "known_limit": "Our DFT code often warns that a k-mesh, which is shifted off Γ, lacks the crystal's symmetry. For 107 bulk crystals with that warning, the HSE06 gaps were within 0.1 eV of VASP's. Its effect on the slabs is untested.", "warnings": ["ScAl₃N₄ is a small ordered cell, which stands for a crystal whose mixed atoms are usually disordered. Its gap and band edges may differ from a random one's by a few tenths of an eV.", "Nothing tests how far the two crystals would react in time, or whether this interface could be grown. Other faces, endings or oxygen contents can give very different values."], "caution": "Some of these results are doubtful; see the notes after them.", "substrate": {"formula": "GeO2", "space_group": "P3_121", "lattice_lengths_A": [4.927, 4.927, 5.651], "face": "(10-10)", "cells_in_the_ending": 1, "outer_planes_before_relaxing": "O, GeO at 0.5 Å, GeO at 1.2 Å, O at 1.6 Å", "on_the_relaxed_bare_face": "each element's outermost atom lies at a depth of 0.0 Å for O and 0.6 Å for Ge", "hse06_gap_eV": 5.43, "r2scan_rvv10_gap_without_spin_orbit_coupling_eV": 4.14, "spin_orbit_coupling_included": true, "bare_ionisation_energy_eV": 9.72, "bare_electron_affinity_eV": 4.28}, "film": {"formula": "ScAl3N4", "space_group": "Cm", "lattice_lengths_A": [11.554, 3.202, 5.592], "face": "(010)", "cells_in_the_ending": 1, "outer_planes_before_relaxing": "ScAl₃N₄, ScAl₃N₄ at 1.6 Å", "on_the_relaxed_bare_face": "each element's outermost atom lies at a depth of 0.0 Å for Sc, 0.1 Å for N and 0.4 Å for Al", "note": "The lattice lengths are the unstrained crystal's, and the bare levels the strained film's.", "hse06_gap_eV": 5.04, "r2scan_rvv10_gap_without_spin_orbit_coupling_eV": 4.23, "spin_orbit_coupling_included": false, "bare_ionisation_energy_eV": 6.04, "bare_electron_affinity_eV": 1.0}, "fit": "1 cell of ScAl₃N₄(010) on 2 of GeO₂(10-10), with [001] along [0001], in 55.7 Å² and 186 atoms; the film is strained by +1.1% and −2.5% in the plane and +0.7% along its normal", "values": {"valence_offset_eV": 1.38, "conduction_offset_eV": 0.99, "work_of_separation_J_per_m2": 2.89, "shortest_distance_across_A": 1.81, "interface_dipole_eV": -2.29, "alignment": "staggered (type II), with the lower conduction edge in GeO₂ and the higher valence edge in ScAl₃N₄"}, "standard_errors": {}, "definitions": {"valence_offset_eV": "The film's valence edge less the substrate's.", "conduction_offset_eV": "The film's conduction edge less the substrate's.", "work_of_separation_J_per_m2": "The energy to part the interface into two relaxed slabs, with the film still strained.", "shortest_distance_across_A": "The shortest distance between an atom of the substrate and one of the film.", "interface_dipole_eV": "How far joining raises the film's levels against the substrate's, from where a common vacuum level puts them."}, "search": ["the learned potential PET-MAD, with D3's dispersion, relaxed 64 placings of 2 pairs of endings, and has a work of separation of 3.27 J/m² for this one, against its own bare slabs", "GeO₂ ends, before relaxing and in one cell of its face, in O, GeO at 0.5 Å, GeO at 1.2 Å, O at 1.6 Å", "ScAl₃N₄ ends, before relaxing and in one cell of its face, in ScAl₃N₄, ScAl₃N₄ at 1.6 Å", "ScAl₃N₄'s indices are on its ordered cell's axes, and its (010) is the (11-20) face of its parent wurtzite"], "other_endings": ["with GeO₂ ending in O, Ge at 0.4 Å, O at 0.7 Å, O at 1.7 Å, the search's own cells rank 1.39 J/m² behind in the same DFT, and that pair was taken no further"], "bonding": "shortest distance across 1.81 Å (Al–O, the film's atom first); contacts within 1.17 times their covalent radii and 0.7 Å of both atoms' shortest: Al–O 7.2 per nm² at 1.81–1.90 Å, N–Ge 7.2 per nm² at 1.83–1.94 Å, Sc–O 7.2 per nm² at 2.11–2.53 Å", "structure": {"cell_A": [[0.0, 5.651, 0.0], [-9.855, 0.0, 0.0], [0.0, 0.0, 51.84]], "symbols": "O Ge O O O Ge Ge O O O Ge O O O Ge Ge O O O Ge O O O Ge Ge O O O Ge O O O Ge Ge O O O Ge O O O Ge Ge O O O Ge O O O Ge Ge O O O Ge O O O Ge Ge O O O Ge O O O Ge Ge O O O Ge O O O Ge Ge O O O Ge O O O Ge Ge O O Sc Al Al Al N N N N Sc Al Al Al N N N N Sc Al Al Al N N N N Sc Al Al Al N N N N Sc Al Al Al N N N N Sc Al Al Al N N N N Sc Al Al Al N N N N Sc Al Al Al N N N N Sc Al Al Al N N N N Sc Al Al Al N N N N Sc Al Al Al N N N N Sc Al Al Al N N N N", "substrate_atoms": 90, "positions_from_the_learned_potential_A": [[-1.49, 0.48, 6.69], [-5.71, 1.82, 7.59], [-0.94, 3.28, 6.65], [-4.06, 1.38, 7.94], [-3.21, 4.32, 8.07], [-1.56, 4.62, 7.57], [-4.01, 5.58, 8.95], [-0.71, 4.97, 9.11], [-1.47, 2.23, 9.13], [-3.31, 0.4, 10.46], [-2.27, 1.8, 10.61], [-3.22, 3.22, 10.96], [-1.17, 1.4, 11.91], [-0.56, 4.26, 12.26], [-3.83, 3.77, 12.5], [-1.36, 0.0, 12.95], [-3.02, 5.16, 13.19], [-3.63, 2.37, 13.54], [-0.74, 0.49, 14.51], [-4.66, 1.88, 14.86], [-0.74, 3.28, 15.21], [-3.63, 1.4, 16.18], [-3.02, 4.26, 16.53], [-1.36, 3.77, 16.76], [-3.83, 0.0, 17.22], [-0.56, 5.16, 17.46], [-1.17, 2.37, 17.81], [-3.2, 0.49, 18.77], [-2.2, 1.88, 19.13], [-3.2, 3.28, 19.48], [-1.17, 1.4, 20.45], [-0.56, 4.26, 20.8], [-3.83, 3.77, 21.03], [-1.35, 0.01, 21.49], [-3.0, 5.16, 21.71], [-3.75, 2.5, 22.23], [-0.72, 0.53, 23.04], [-4.81, 1.92, 23.5], [-9.7, 3.11, 24.22], [-3.87, 1.46, 24.88], [-2.04, 4.29, 25.27], [-0.45, 3.73, 25.71], [-2.98, 0.15, 25.75], [-9.68, 5.33, 26.04], [-1.59, 1.33, 25.83], [-6.41, 0.48, 6.69], [-0.78, 1.82, 7.59], [-5.86, 3.28, 6.65], [-8.99, 1.38, 7.94], [-8.13, 4.32, 8.07], [-6.49, 4.62, 7.57], [-8.94, 5.58, 8.95], [-5.63, 4.97, 9.11], [-6.39, 2.23, 9.13], [-8.24, 0.4, 10.46], [-7.2, 1.8, 10.61], [-8.15, 3.22, 10.96], [-6.1, 1.4, 11.91], [-5.49, 4.26, 12.26], [-8.75, 3.77, 12.5], [-6.29, 0.0, 12.95], [-7.95, 5.16, 13.19], [-8.56, 2.37, 13.54], [-5.66, 0.49, 14.51], [-9.59, 1.88, 14.86], [-5.66, 3.28, 15.21], [-8.56, 1.4, 16.18], [-7.95, 4.26, 16.53], [-6.29, 3.77, 16.76], [-8.75, 0.0, 17.22], [-5.49, 5.16, 17.46], [-6.1, 2.37, 17.81], [-8.13, 0.49, 18.77], [-7.13, 1.88, 19.13], [-8.13, 3.28, 19.48], [-6.1, 1.4, 20.45], [-5.49, 4.26, 20.8], [-8.75, 3.77, 21.03], [-6.28, 0.0, 21.47], [-7.94, 5.14, 21.72], [-8.53, 2.29, 21.94], [-5.57, 0.43, 23.0], [-9.27, 1.64, 23.37], [-5.93, 3.11, 24.15], [-7.99, 0.83, 24.21], [-7.7, 3.95, 25.99], [-5.83, 3.85, 25.76], [-7.94, 0.18, 25.81], [-4.15, 4.31, 25.87], [-6.12, 0.1, 26.04], [-7.84, 0.13, 45.19], [-0.17, 3.98, 44.6], [-2.68, 5.48, 44.74], [-5.23, 4.08, 44.72], [-8.26, 3.82, 44.89], [-0.87, 5.64, 44.84], [-3.48, 3.93, 45.13], [-5.9, 0.08, 44.85], [-2.92, 2.85, 43.51], [-5.27, 0.97, 43.37], [-7.68, 2.88, 43.4], [-0.34, 1.03, 43.36], [-3.36, 0.84, 43.37], [-5.74, 2.87, 43.35], [-8.33, 1.13, 43.48], [-0.84, 2.86, 43.31], [-7.8, 0.06, 41.81], [-0.28, 3.78, 41.71], [-2.77, 5.65, 41.75], [-5.27, 3.84, 41.73], [-8.23, 3.68, 41.75], [-0.81, 0.02, 41.75], [-3.4, 3.91, 41.82], [-5.73, 0.06, 41.73], [-2.86, 2.87, 40.16], [-5.19, 0.94, 40.15], [-7.69, 2.82, 40.16], [-0.35, 1.0, 40.16], [-3.29, 0.85, 40.16], [-5.74, 2.83, 40.16], [-8.35, 1.1, 40.16], [-0.78, 2.87, 40.15], [-7.78, 0.04, 38.54], [-0.27, 3.76, 38.54], [-2.76, 5.65, 38.54], [-5.28, 3.82, 38.54], [-8.22, 3.67, 38.54], [-0.81, 0.0, 38.54], [-3.42, 3.92, 38.54], [-5.71, 0.04, 38.54], [-2.86, 2.87, 36.93], [-5.19, 0.94, 36.93], [-7.69, 2.82, 36.93], [-0.35, 1.0, 36.93], [-3.29, 0.85, 36.93], [-5.74, 2.83, 36.93], [-8.35, 1.1, 36.93], [-0.78, 2.87, 36.93], [-7.78, 0.04, 35.32], [-0.27, 3.76, 35.32], [-2.76, 5.65, 35.32], [-5.28, 3.82, 35.32], [-8.22, 3.67, 35.32], [-0.81, 0.0, 35.32], [-3.42, 3.92, 35.32], [-5.71, 0.04, 35.32], [-2.86, 2.87, 33.71], [-5.19, 0.94, 33.71], [-7.69, 2.82, 33.71], [-0.35, 1.0, 33.71], [-3.29, 0.85, 33.71], [-5.74, 2.83, 33.71], [-8.35, 1.1, 33.71], [-0.78, 2.87, 33.71], [-7.8, 0.04, 32.1], [-0.29, 3.78, 32.11], [-2.76, 5.64, 32.1], [-5.26, 3.82, 32.11], [-8.24, 3.69, 32.13], [-0.81, 0.02, 32.09], [-3.4, 3.9, 32.07], [-5.72, 0.03, 32.13], [-2.89, 2.84, 30.4], [-5.2, 0.92, 30.54], [-7.67, 2.86, 30.54], [-0.38, 1.05, 30.49], [-3.31, 0.81, 30.5], [-5.71, 2.83, 30.49], [-8.36, 1.15, 30.5], [-0.83, 2.91, 30.51], [-7.84, 0.09, 28.9], [-0.32, 3.87, 28.95], [-2.78, 5.62, 28.88], [-5.2, 3.83, 28.89], [-8.27, 3.75, 29.01], [-0.83, 0.1, 28.86], [-3.34, 3.84, 28.69], [-5.79, 0.01, 28.99], [-2.91, 2.85, 26.77], [-5.32, 0.97, 27.43], [-7.73, 2.92, 27.48], [-0.41, 1.08, 27.19], [-3.49, 0.86, 27.42], [-5.83, 2.81, 27.38], [-8.33, 1.24, 27.24], [-0.7, 2.99, 27.37]], "relaxed_positions_A": [[-1.49, 0.48, 6.69], [-5.71, 1.82, 7.59], [-0.94, 3.28, 6.65], [-4.06, 1.38, 7.94], [-3.21, 4.32, 8.07], [-1.56, 4.62, 7.57], [-4.01, 5.58, 8.95], [-0.71, 4.97, 9.11], [-1.47, 2.23, 9.13], [-3.31, 0.4, 10.46], [-2.27, 1.8, 10.61], [-3.22, 3.22, 10.96], [-1.17, 1.4, 11.91], [-0.56, 4.26, 12.26], [-3.83, 3.77, 12.5], [-1.36, 0.0, 12.95], [-3.02, 5.16, 13.19], [-3.63, 2.37, 13.54], [-0.74, 0.49, 14.51], [-4.66, 1.88, 14.86], [-0.74, 3.28, 15.21], [-3.63, 1.4, 16.18], [-3.02, 4.26, 16.53], [-1.36, 3.77, 16.76], [-3.83, 0.0, 17.22], [-0.56, 5.16, 17.46], [-1.17, 2.37, 17.81], [-3.2, 0.49, 18.77], [-2.2, 1.88, 19.13], [-3.2, 3.28, 19.48], [-1.17, 1.4, 20.45], [-0.56, 4.26, 20.8], [-3.83, 3.77, 21.03], [-1.35, 0.01, 21.49], [-3.0, 5.16, 21.71], [-3.74, 2.48, 22.22], [-0.73, 0.54, 23.04], [-4.81, 1.92, 23.49], [-9.7, 3.12, 24.2], [-3.87, 1.47, 24.88], [-2.03, 4.29, 25.26], [-0.44, 3.72, 25.71], [-2.96, 0.15, 25.73], [-9.67, 5.31, 26.07], [-1.58, 1.33, 25.81], [-6.41, 0.48, 6.69], [-0.78, 1.82, 7.59], [-5.86, 3.28, 6.65], [-8.99, 1.38, 7.94], [-8.13, 4.32, 8.07], [-6.49, 4.62, 7.57], [-8.94, 5.58, 8.95], [-5.63, 4.97, 9.11], [-6.39, 2.23, 9.13], [-8.24, 0.4, 10.46], [-7.2, 1.8, 10.61], [-8.15, 3.22, 10.96], [-6.1, 1.4, 11.91], [-5.49, 4.26, 12.26], [-8.75, 3.77, 12.5], [-6.29, 0.0, 12.95], [-7.95, 5.16, 13.19], [-8.56, 2.37, 13.54], [-5.66, 0.49, 14.51], [-9.59, 1.88, 14.86], [-5.66, 3.28, 15.21], [-8.56, 1.4, 16.18], [-7.95, 4.26, 16.53], [-6.29, 3.77, 16.76], [-8.75, 0.0, 17.22], [-5.49, 5.16, 17.46], [-6.1, 2.37, 17.81], [-8.13, 0.49, 18.77], [-7.13, 1.88, 19.13], [-8.13, 3.28, 19.48], [-6.1, 1.4, 20.45], [-5.49, 4.26, 20.8], [-8.75, 3.77, 21.03], [-6.28, 0.0, 21.48], [-7.94, 5.15, 21.71], [-8.53, 2.29, 21.93], [-5.56, 0.43, 22.99], [-9.28, 1.65, 23.37], [-5.92, 3.13, 24.13], [-8.0, 0.81, 24.2], [-7.68, 3.95, 25.97], [-5.82, 3.87, 25.75], [-7.95, 0.18, 25.81], [-4.14, 4.32, 25.85], [-6.12, 0.11, 26.04], [-7.84, 0.13, 45.19], [-0.17, 3.98, 44.61], [-2.68, 5.48, 44.75], [-5.23, 4.08, 44.73], [-8.26, 3.82, 44.9], [-0.87, 5.64, 44.85], [-3.48, 3.93, 45.13], [-5.9, 0.08, 44.85], [-2.92, 2.85, 43.51], [-5.27, 0.97, 43.37], [-7.68, 2.88, 43.4], [-0.33, 1.03, 43.37], [-3.36, 0.84, 43.37], [-5.73, 2.87, 43.36], [-8.33, 1.13, 43.48], [-0.84, 2.86, 43.31], [-7.8, 0.06, 41.82], [-0.28, 3.78, 41.72], [-2.77, 5.65, 41.76], [-5.27, 3.84, 41.73], [-8.23, 3.68, 41.76], [-0.81, 0.02, 41.76], [-3.4, 3.91, 41.82], [-5.73, 0.06, 41.74], [-2.86, 2.87, 40.16], [-5.19, 0.94, 40.16], [-7.69, 2.82, 40.16], [-0.35, 1.0, 40.16], [-3.29, 0.85, 40.16], [-5.74, 2.83, 40.16], [-8.34, 1.1, 40.16], [-0.78, 2.87, 40.16], [-7.78, 0.04, 38.55], [-0.26, 3.76, 38.55], [-2.76, 5.65, 38.55], [-5.28, 3.82, 38.55], [-8.21, 3.67, 38.55], [-0.81, 0.0, 38.55], [-3.42, 3.92, 38.55], [-5.71, 0.05, 38.55], [-2.86, 2.87, 36.94], [-5.19, 0.94, 36.93], [-7.69, 2.82, 36.94], [-0.35, 1.0, 36.94], [-3.29, 0.85, 36.94], [-5.74, 2.83, 36.94], [-8.34, 1.1, 36.94], [-0.78, 2.87, 36.93], [-7.78, 0.04, 35.32], [-0.26, 3.76, 35.32], [-2.76, 5.65, 35.32], [-5.28, 3.82, 35.32], [-8.21, 3.67, 35.32], [-0.81, 0.0, 35.32], [-3.42, 3.92, 35.32], [-5.71, 0.05, 35.32], [-2.86, 2.87, 33.71], [-5.19, 0.94, 33.71], [-7.69, 2.82, 33.71], [-0.35, 1.0, 33.71], [-3.29, 0.85, 33.71], [-5.74, 2.83, 33.71], [-8.34, 1.1, 33.71], [-0.78, 2.87, 33.71], [-7.81, 0.05, 32.09], [-0.29, 3.77, 32.11], [-2.75, 5.64, 32.1], [-5.25, 3.82, 32.11], [-8.24, 3.68, 32.13], [-0.8, 0.02, 32.09], [-3.39, 3.91, 32.07], [-5.73, 0.03, 32.13], [-2.9, 2.85, 30.39], [-5.2, 0.92, 30.54], [-7.66, 2.87, 30.54], [-0.37, 1.06, 30.49], [-3.31, 0.81, 30.5], [-5.71, 2.83, 30.49], [-8.35, 1.15, 30.49], [-0.83, 2.91, 30.51], [-7.86, 0.1, 28.88], [-0.32, 3.87, 28.95], [-2.77, 5.62, 28.88], [-5.2, 3.84, 28.89], [-8.27, 3.76, 29.01], [-0.82, 0.1, 28.86], [-3.34, 3.85, 28.69], [-5.8, 0.02, 28.98], [-2.92, 2.86, 26.76], [-5.31, 0.97, 27.43], [-7.71, 2.93, 27.47], [-0.41, 1.08, 27.19], [-3.48, 0.85, 27.41], [-5.81, 2.81, 27.37], [-8.33, 1.27, 27.22], [-0.72, 2.98, 27.37]], "largest_force_eV_per_A": 0.054}, "notes_on_the_results": {"warnings": ["The joined cell has rearranged, moving an atom of O in GeO₂ by 2.3 Å, and another search could end elsewhere.", "Alone, the slab of GeO₂ has rearranged, moving an atom of O by 2.2 Å. Its bare levels are that slab's, and the work is measured against it.", "The method joins the film to the table's slab again only where under 0.5 J/m² of work is left, so this joined cell is the search's own, and may not be the lowest. A lower one would have a higher work, and could have another line-up and dipole.", "The comparison with measurements had each search's own bare slabs and joined cell, so it doesn't test a work that is found this way."]}, "run_times": ["structure search with the learned potential PET-MAD and D3 (186 atoms): 938 s on 16 vCPUs (AMD EPYC).", "r²SCAN+rVV10 potentials and edges of a bulk crystal in our DFT code, 2 runs (8 to 9 atoms): 4 s each on 16 vCPUs (AMD EPYC).", "HSE06 band edges of a bulk crystal in our DFT code, 2 runs (8 to 9 atoms): 8 to 9 s each on 16 vCPUs (AMD EPYC).", "r²SCAN+rVV10 relaxation of a slab in our DFT code, 5 runs (90 to 186 atoms): 69 to 490 s each on 16 vCPUs (Intel Xeon).", "r²SCAN+rVV10 single point of a slab in our DFT code, 5 runs (90 to 186 atoms): 25 to 241 s each on 16 vCPUs (AMD EPYC, Intel Xeon).", "r²SCAN+rVV10 single point of the table's slab in our DFT code (90 atoms): 41 s on 16 vCPUs (Intel Xeon).", "HSE06 band edges of GeO₂, at listed points and over the zone, in our DFT code (9 atoms): 12 s on 16 vCPUs (Intel Xeon).", "HSE06 band edges of ScAl₃N₄, at listed points and over the zone, in our DFT code (8 atoms): 13 s on 16 vCPUs (AMD EPYC)."]}